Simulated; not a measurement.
{"formula": "La3Pt2ZnIn3", "space_group": "P-62m", "property": "plasma frequency and Fermi velocity", "method": {"name": "r²SCAN", "program": "The DFT code and BoltzTraP2 26.3.1", "known_error": "In our tests on 28 metals, its plasma frequencies missed the measured ones by 13% in the median and were mostly too high, most of all in the magnets Fe and FeSn, at 1.7 and 2.6 times the measured."}, "notes": ["BoltzTraP2 interpolated the bands from 228 irreducible k-points. The sums over the Fermi surface are at 300 K, without spin–orbit coupling. The plasma frequency is Drude's, unscreened. All electrons are taken to have one mean free path λ, which isn't calculated. Correlations that make electrons heavier are left out."], "structure": {"cell": {"a": 7.757, "c": 4.177}, "sites": [["La", "3f", 0.4201, 0, 0], ["Pt", "2d", "1/3", "2/3", 0.5], ["Zn", "1a", 0, 0, 0], ["In", "3g", 0.7556, 0, 0.5]], "relaxed_in": "r²SCAN", "starting_structure": "a guess, made by putting other elements into another crystal's structure, and relaxing or resizing it with learned potentials"}, "values": {"plasma_frequency_eV": 2.92, "rms_fermi_velocity_1e5_m_per_s": 4.46, "resistivity_times_mean_free_path_1e-16_ohm_m2": 28.7, "lowest_plasma_frequency_eV": 2.19, "highest_plasma_frequency_eV": 3.99, "resistivity_times_mean_free_path_along_best_axis_1e-16_ohm_m2": 17.0, "resistivity_times_mean_free_path_along_worst_axis_1e-16_ohm_m2": 43.8}, "ground_state": {"method": "r²SCAN", "program": "dft", "energy_above_hull_meV_per_atom": 0, "magnetic_order": "none"}, "notes_on_the_results": {"notes": ["The plasma frequency is 2.19 eV in the ab plane and 3.99 along c, with a root mean square of 2.92. On their own k-mesh, these sums have 0.40 states per eV and atom at the Fermi level.", "The resistivity times λ is 43.8 × 10⁻¹⁶ Ω m² in the ab plane and 17.0 along c, with a harmonic mean of 28.7."]}, "run_times": {"this_property": ["r²SCAN single point with band energies (9 atoms, 250 k-points, bands at 42 k-points): 24 s on 4 vCPUs (AMD EPYC).", "r²SCAN single point with band energies, 4 runs (9 atoms, 250 k-points): from 15 s (bands at 228 k-points) to 29 s (bands at 320 k-points) on 16 vCPUs (AMD EPYC), summing to 86 s.", "BoltzTraP2, band interpolation and Boltzmann transport, 3 runs (9 atoms, 8 bands): from 4 s (42 irreducible k-points) to 4 s (228 irreducible k-points) on 4 vCPUs (AMD EPYC), summing to 12 s.", "Together these used 25 vCPU-minutes."]}}